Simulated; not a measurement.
{"formula": "Ge3Se2I2", "space_group": "C2/m", "property": "Bader charges", "method": {"name": "r²SCAN+rVV10, with Bader's analysis of the density", "program": "our DFT code", "known_error": "In our tests on over 100 crystals, our DFT code's and VASP's mean charges of an element differed by 0.01 e in the median, and by about 0.3 e at most, in perchlorates, where our DFT code's match a calculation with all the electrons."}, "notes": ["A Bader charge is not an oxidation state: in a salt it's usually smaller, and in an alloy it also counts how the atoms share the space.", "Our own script averages the atoms' charges, and gives any maximum of the density on a bond between two like atoms of a non-metal or metalloid to those atoms.", "The values leave out spin–orbit coupling."], "caution": "The crystal's structure or ground state is in some doubt; see the notes after the results.", "structure": {"cell": {"a": 13.218, "b": 4.061, "c": 7.563, "beta": 98.97}, "sites": [["Ge", "2a", 0, 0, 0], ["Ge", "4i", 0.2528, 0, 0.7944], ["Se", "4i", 0.3706, 0, 0.096], ["I", "4i", 0.1163, 0, 0.3662]], "relaxed_in": "r²SCAN+rVV10", "starting_structure": "a guess, made by putting other elements into a known structure and scaling its cell"}, "values": {"mean_charges_e": {"Ge": 0.73, "Se": -0.71, "I": -0.38}, "mean_basin_volumes_Å3": {"Ge": 19.1, "Se": 29.4, "I": 42.1}}, "ground_state": {"method": "r²SCAN+rVV10", "program": "our DFT code", "energy_above_hull_meV_per_atom": 61, "magnetic_order": "none"}, "notes_on_the_results": {"notes": ["The remaining notes are on the crystal's structure and ground state.", "At its size, the gap in r²SCAN+rVV10 is typically 20 to 40% too narrow, by our tests, and can be under half the real one."]}, "run_times": {"this_property": ["Our DFT code, r²SCAN+rVV10 single point with Bader charges (7 atoms, 200 k-points): 33 s on 4 vCPUs (Intel Xeon)."]}}